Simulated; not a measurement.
{"material": "I4₁/amd YSi₂(001) on Fdd2 Sr₃As₄(110)", "family": "metals on semiconductors and insulators", "design": {"substrate": "Sr3As4", "film": "YSi2", "fit": 1}, "method": "One abrupt interface between two stoichiometric slabs in vacuum, at 0 K, with the film strained to the substrate. Indices are on the axes of each space group's standard setting. Each crystal was relaxed beforehand in r²SCAN+rVV10 in VASP. The learned potential PET-MAD ranked its faces and endings, and with D3 chose the arrangement, and but for magnetic metals and some other magnets set the film's thinning and inner displacements and each slab's far face, which DFT holds as they are. r²SCAN+rVV10 in our DFT code (PAW, 480 eV, dipole correction) relaxed up to 6 Å on each side of the interface, and the same atoms of each slab alone, for up to three pairs of endings. The values are those of the pair with the highest work of separation less the cost of its two cuts, which is the potential's less what the bare slabs gain in DFT. Band edges are those of the unstrained bulk crystals in HSE06, plus any spin–orbit shift from r²SCAN in VASP, lined up by the atoms' potentials in each slab's middle, and followed to the interface along any field there.", "check_against_measurements": {"summary": "The barriers were compared with published measurements on 249 pairs, whatever face was measured and with a pair's two barriers related by its measured gap, and were 0.45 eV off for electrons and 0.53 for holes (root mean square), with the largest misses on wide gaps. Their differences between two substrates under one metal beat predicting none, though for electrons only narrowly without the gaps of over 5 eV, but those between two metals on one substrate didn't: they were 0.44 eV off against 0.38, though 70% of those measured at 0.2 eV or more had the right sign. The works were compared with those of 62 pairs, mostly from liquid drops on ceramics or glass and then raised by 28% (the median by which the solid metals' calculated surface energies exceed their liquids' measured surface tensions), and were 0.76 J/m² too high on average, most of all on nitrides, SiC and diamond, and their differences were worse than predicting none (1.04 against 0.54 J/m²). The dipole is unchecked. Where two metals' barriers were calculated to differ by 0.65 eV or more, the measured difference was typically a third of that, so a ranking of metals is the calculation's, and may not hold in real contacts. The 25 electron barriers that were calculated at 0.6 eV or less, with 1.5 eV or more for holes, were 0.5 eV too low on average. About a fifth of the library was added after this comparison: most of its magnets, ordered alloys and semimetals, every crystal of over 24 atoms, and those with Pr, Nd or a noble gas. Eleven electron barriers with those metals, seven of them Cr's, were then 0.77 eV off, or 0.43 without Cr on BN, which was 2.2 eV too low. Three more were stopped unfinished.", "properties": {"electron barrier": {"bar": "missed, with an error in a change of substrate of 0.63 eV, against a bar of 0.40 and 1.31 for predicting no change", "least_change_taken_as_resolved": "0.65 eV"}, "hole barrier": {"bar": "missed, with an error in a change of substrate of 0.80 eV, against a bar of 0.40 and 1.71 for predicting no change", "least_change_taken_as_resolved": "0.8 eV"}}, "failed": {"a barrier's change between two metals on one substrate": "an error of 0.44 eV, against a bar of 0.40 and 0.38 for predicting no change", "work of separation": "an error in a change of 1.04 J/m², against a bar of 0.45 and 0.54 for predicting no change"}}, "known_limit": "Against measurements of liquid metals on crystals with a gap, this method's works of separation did worse than predicting no change. They are those of ideal, clean faces, and can be many times the measured ones, above all on diamond, SiC and nitrides. Our DFT code often warns that a k-mesh, which is shifted off Γ, lacks the crystal's symmetry. For 107 bulk crystals with that warning, the HSE06 gaps were within 0.1 eV of VASP's. Its effect on the slabs is untested.", "warnings": ["Nothing tests how far the two crystals would react in time, or whether this interface could be grown. Other faces, endings or oxygen contents can give very different values."], "caution": "Some of these results are doubtful; see the notes after them.", "substrate": {"formula": "Sr3As4", "space_group": "Fdd2", "lattice_lengths_A": [14.872, 17.891, 5.984], "face": "(110)", "cells_in_the_ending": 1, "outer_planes_before_relaxing": "As, Sr₂ at 0.9 Å, As₃ at 1.8 Å, Sr₂ at 2.8 Å (the cut goes through a plane of As₂, and leaves it partly filled, with As)", "on_the_relaxed_bare_face": "each element's outermost atom lies at a depth of 0.0 Å for As and 0.8 Å for Sr", "hse06_gap_eV": 1.13, "r2scan_rvv10_gap_without_spin_orbit_coupling_eV": 0.83, "spin_orbit_coupling_included": true, "bare_ionisation_energy_eV": 4.06, "bare_electron_affinity_eV": 2.93}, "film": {"formula": "YSi2", "space_group": "I4_1/amd", "lattice_lengths_A": [3.953, 3.953, 14.593], "face": "(001)", "cells_in_the_ending": 1, "outer_planes_before_relaxing": "Si, Y at 1.2 Å, Si at 2.4 Å", "on_the_relaxed_bare_face": "each element's outermost atom lies at a depth of 0.0 Å for Si and 1.1 Å for Y", "note": "The lattice lengths are the unstrained crystal's, and the bare levels the strained film's.", "bare_work_function_eV": 4.49}, "fit": "9 cells of YSi₂(001) on 2 of Sr₃As₄(110), with [100] along [1-10], in 139.2 Å² and 220 atoms; the film is strained by +0.9% and −1.9% in the plane and +0.9% along its normal", "values": {"electron_barrier_eV": 0.41, "hole_barrier_eV": 0.72, "work_of_separation_J_per_m2": 1.03, "shortest_distance_across_A": 2.34, "interface_dipole_eV": 1.15}, "standard_errors": {}, "definitions": {"electron_barrier_eV": "The substrate's conduction edge less the Fermi level.", "hole_barrier_eV": "The Fermi level less the substrate's valence edge.", "work_of_separation_J_per_m2": "The energy to part the interface into two relaxed slabs, with the film still strained.", "shortest_distance_across_A": "The shortest distance between an atom of the substrate and one of the film.", "interface_dipole_eV": "How far joining raises the film's levels against the substrate's, from where a common vacuum level puts them."}, "search": ["the learned potential PET-MAD, with D3's dispersion, relaxed 32 placings, and has a work of separation of 1.04 J/m² for this one", "Sr₃As₄ ends, before relaxing and in one cell of its face, in As, Sr₂ at 0.9 Å, As₃ at 1.8 Å, Sr₂ at 2.8 Å (the cut goes through a plane of As₂, and leaves it partly filled, with As)", "YSi₂ ends, before relaxing and in one cell of its face, in Si, Y at 1.2 Å, Si at 2.4 Å"], "other_endings": [], "bonding": "shortest distance across 2.34 Å (Si–As, the film's atom first); contacts within 1.17 times their covalent radii and 0.7 Å of both atoms' shortest: Si–As 4.3 per nm² at 2.34–2.58 Å, Y–As 2.9 per nm² at 2.95–3.04 Å, Si–Sr 3.6 per nm² at 2.98–3.53 Å, Y–Sr 0.7 per nm² at 3.69 Å", "structure": {"cell_A": [[0.0, 11.632, 0.0], [-11.967, 0.0, 0.0], [0.0, 0.0, 50.4]], "symbols": "As Sr Sr As As As Sr Sr As As As Sr Sr As As Sr Sr As As As Sr Sr As As As Sr Sr As As Sr Sr As As As Sr Sr As As As Sr Sr As As Sr Sr As As As Sr Sr As As As Sr Sr As As Sr Sr As As As Sr Sr As As As Sr Sr As As Sr Sr As As As Sr Sr As As As Sr Sr As As Sr Sr As As As Sr Sr As As As Sr Sr As As Sr Sr As As As Sr Sr As As As Sr Sr As Si Y Si Si Y Si Si Y Si Si Y Si Si Y Si Si Y Si Si Y Si Si Y Si Si Y Si Si Y Si Si Y Si Si Y Si Si Y Si Si Y Si Si Y Si Si Y Si Si Y Si Si Y Si Si Y Si Si Y Si Si Y Si Si Y Si Si Y Si Si Y Si Si Y Si Si Y Si Si Y Si Si Y Si Si Y Si Si Y Si Si Y Si Si Y Si Si Y Si Si Y Si Si Y Si Si Y Si", "substrate_atoms": 112, "positions_from_the_learned_potential_A": [[-11.87, 8.87, 6.67], [-4.64, 6.18, 7.52], [-0.08, 0.09, 7.65], [-6.02, 3.26, 8.23], [-1.54, 5.22, 8.36], [-4.28, 9.26, 8.46], [-2.99, 2.77, 9.54], [-1.42, 8.39, 9.36], [-4.43, 7.59, 10.38], [-1.68, 0.03, 10.22], [-5.95, 1.85, 10.37], [-0.16, 4.96, 11.26], [-4.64, 10.7, 11.33], [-0.11, 7.98, 12.17], [-3.1, 4.15, 12.32], [-1.65, 1.41, 13.17], [-3.14, 7.19, 13.22], [-2.98, 10.29, 14.09], [-4.6, 0.53, 14.14], [-1.48, 4.54, 14.15], [-5.98, 9.51, 15.1], [-4.48, 3.69, 15.1], [-1.48, 2.84, 16.06], [-4.6, 6.85, 16.07], [-2.98, 8.72, 16.11], [-3.14, 0.19, 16.99], [-1.65, 5.97, 17.04], [-3.1, 3.23, 17.89], [-0.11, 11.03, 18.03], [-4.64, 8.29, 18.89], [-0.15, 2.43, 18.94], [-5.97, 5.54, 19.81], [-1.61, 7.41, 19.86], [-4.47, 11.42, 19.87], [-2.98, 4.75, 20.82], [-1.49, 10.57, 20.82], [-4.47, 9.72, 21.78], [-1.61, 2.1, 21.79], [-5.97, 3.97, 21.83], [-0.15, 7.07, 22.71], [-4.64, 1.22, 22.76], [-0.11, 10.11, 23.61], [-3.17, 6.28, 23.71], [-1.64, 3.56, 24.61], [-3.13, 9.33, 24.63], [-2.94, 0.82, 25.49], [-4.66, 2.62, 25.79], [-1.5, 6.68, 25.48], [-6.02, 11.62, 26.47], [-4.48, 5.73, 26.54], [-1.44, 5.08, 27.39], [-4.49, 9.22, 27.67], [-2.87, 11.07, 27.56], [-2.86, 2.49, 28.42], [-1.62, 8.07, 28.28], [-4.47, 6.84, 29.58], [-5.89, 8.87, 6.67], [-10.63, 6.18, 7.52], [-6.06, 0.09, 7.65], [-0.03, 3.26, 8.23], [-7.53, 5.22, 8.36], [-10.27, 9.26, 8.46], [-8.97, 2.77, 9.54], [-7.41, 8.39, 9.36], [-10.41, 7.59, 10.38], [-7.66, 0.03, 10.22], [-11.93, 1.85, 10.37], [-6.14, 4.96, 11.26], [-10.63, 10.7, 11.33], [-6.09, 7.98, 12.17], [-9.08, 4.15, 12.32], [-7.63, 1.41, 13.17], [-9.13, 7.19, 13.22], [-8.96, 10.29, 14.09], [-10.58, 0.53, 14.14], [-7.47, 4.54, 14.15], [-11.96, 9.51, 15.1], [-10.46, 3.69, 15.1], [-7.47, 2.84, 16.06], [-10.58, 6.85, 16.07], [-8.96, 8.72, 16.11], [-9.13, 0.19, 16.99], [-7.63, 5.97, 17.04], [-9.08, 3.23, 17.89], [-6.09, 11.03, 18.03], [-10.62, 8.29, 18.89], [-6.13, 2.43, 18.94], [-11.95, 5.54, 19.81], [-7.59, 7.41, 19.86], [-10.46, 11.42, 19.87], [-8.97, 4.75, 20.82], [-7.47, 10.57, 20.82], [-10.46, 9.72, 21.78], [-7.59, 2.1, 21.79], [-11.95, 3.97, 21.83], [-6.13, 7.07, 22.71], [-10.62, 1.22, 22.76], [-6.09, 10.11, 23.61], [-9.1, 6.25, 23.69], [-7.65, 3.51, 24.61], [-9.11, 9.28, 24.61], [-8.94, 0.73, 25.52], [-10.66, 2.54, 25.64], [-7.43, 6.58, 25.48], [-11.91, 11.46, 26.47], [-10.46, 5.81, 26.49], [-7.46, 5.01, 27.42], [-10.45, 8.91, 27.43], [-8.99, 10.89, 27.65], [-9.14, 2.5, 28.27], [-7.45, 8.04, 28.25], [-10.51, 5.02, 29.54], [-6.47, 1.15, 43.73], [-8.46, 3.09, 42.61], [-6.47, 1.15, 41.44], [-6.47, 3.09, 40.15], [-8.47, 1.15, 38.98], [-6.47, 3.09, 37.84], [-8.47, 3.09, 36.6], [-6.46, 1.15, 35.47], [-8.46, 3.15, 34.28], [-8.47, 1.17, 33.08], [-6.5, 3.02, 31.85], [-4.45, 4.78, 30.69], [-6.47, 5.02, 43.73], [-8.46, 6.97, 42.61], [-6.47, 5.03, 41.44], [-6.47, 6.97, 40.15], [-8.47, 5.03, 38.98], [-6.47, 6.97, 37.84], [-8.47, 6.97, 36.6], [-6.46, 5.04, 35.44], [-8.47, 6.9, 34.28], [-8.46, 5.03, 32.88], [-6.46, 7.02, 31.87], [-4.47, 9.2, 30.24], [-6.47, 8.9, 43.73], [-8.46, 10.84, 42.61], [-6.47, 8.9, 41.44], [-6.47, 10.84, 40.15], [-8.47, 8.91, 38.98], [-6.47, 10.85, 37.84], [-8.47, 10.85, 36.6], [-6.46, 8.89, 35.47], [-8.46, 10.85, 34.32], [-8.48, 8.89, 33.11], [-6.48, 10.8, 31.91], [-4.49, 1.05, 30.75], [-2.48, 1.15, 43.73], [-4.47, 3.09, 42.61], [-2.48, 1.15, 41.44], [-2.48, 3.09, 40.15], [-4.48, 1.15, 38.98], [-2.48, 3.09, 37.84], [-4.48, 3.09, 36.6], [-2.49, 1.15, 35.45], [-4.5, 3.09, 34.27], [-4.49, 1.11, 33.04], [-2.49, 3.04, 32.04], [-0.74, 5.0, 30.54], [-2.48, 5.02, 43.73], [-4.47, 6.97, 42.61], [-2.48, 5.03, 41.44], [-2.48, 6.97, 40.15], [-4.48, 5.03, 38.98], [-2.48, 6.97, 37.84], [-4.48, 6.97, 36.6], [-2.49, 5.03, 35.43], [-4.47, 7.01, 34.25], [-4.5, 5.04, 33.01], [-2.48, 7.01, 31.88], [-0.41, 8.96, 30.86], [-2.48, 8.9, 43.73], [-4.47, 10.84, 42.61], [-2.48, 8.9, 41.44], [-2.48, 10.84, 40.15], [-4.48, 8.91, 38.98], [-2.48, 10.85, 37.84], [-4.48, 10.85, 36.6], [-2.48, 8.9, 35.46], [-4.46, 10.78, 34.27], [-4.46, 8.9, 32.86], [-2.45, 10.84, 31.83], [-0.5, 1.2, 30.66], [-10.46, 1.15, 43.73], [-0.48, 3.09, 42.61], [-10.46, 1.15, 41.44], [-10.46, 3.09, 40.15], [-0.49, 1.15, 38.98], [-10.46, 3.09, 37.84], [-0.49, 3.09, 36.6], [-10.46, 1.17, 35.47], [-0.47, 3.1, 34.27], [-0.48, 1.16, 32.97], [-10.45, 3.08, 31.86], [-8.28, 5.07, 30.48], [-10.46, 5.02, 43.73], [-0.48, 6.97, 42.61], [-10.46, 5.03, 41.44], [-10.46, 6.97, 40.15], [-0.49, 5.03, 38.98], [-10.46, 6.97, 37.84], [-0.49, 6.97, 36.6], [-10.46, 5.02, 35.44], [-0.48, 6.92, 34.28], [-0.47, 5.02, 32.92], [-10.46, 6.98, 31.8], [-8.52, 8.96, 30.86], [-10.46, 8.9, 43.73], [-0.48, 10.84, 42.61], [-10.46, 8.9, 41.44], [-10.46, 10.84, 40.15], [-0.49, 8.91, 38.98], [-10.46, 10.85, 37.84], [-0.49, 10.85, 36.6], [-10.47, 8.9, 35.48], [-0.49, 10.88, 34.29], [-0.48, 8.9, 33.11], [-10.47, 10.88, 31.9], [-8.44, 1.06, 30.82]], "relaxed_positions_A": [[-11.87, 8.87, 6.67], [-4.64, 6.18, 7.52], [-0.08, 0.09, 7.65], [-6.02, 3.26, 8.23], [-1.54, 5.22, 8.36], [-4.28, 9.26, 8.46], [-2.99, 2.77, 9.54], [-1.42, 8.39, 9.36], [-4.43, 7.59, 10.38], [-1.68, 0.03, 10.22], [-5.95, 1.85, 10.37], [-0.16, 4.96, 11.26], [-4.64, 10.7, 11.33], [-0.11, 7.98, 12.17], [-3.1, 4.15, 12.32], [-1.65, 1.41, 13.17], [-3.14, 7.19, 13.22], [-2.98, 10.29, 14.09], [-4.6, 0.53, 14.14], [-1.48, 4.54, 14.15], [-5.98, 9.51, 15.1], [-4.48, 3.69, 15.1], [-1.48, 2.84, 16.06], [-4.6, 6.85, 16.07], [-2.98, 8.72, 16.11], [-3.14, 0.19, 16.99], [-1.65, 5.97, 17.04], [-3.1, 3.23, 17.89], [-0.11, 11.03, 18.03], [-4.64, 8.29, 18.89], [-0.15, 2.43, 18.94], [-5.97, 5.54, 19.81], [-1.61, 7.41, 19.86], [-4.47, 11.42, 19.87], [-2.98, 4.75, 20.82], [-1.49, 10.57, 20.82], [-4.47, 9.72, 21.78], [-1.61, 2.1, 21.79], [-5.97, 3.97, 21.83], [-0.15, 7.07, 22.71], [-4.64, 1.22, 22.76], [-0.11, 10.11, 23.61], [-3.15, 6.3, 23.69], [-1.63, 3.57, 24.6], [-3.12, 9.33, 24.63], [-2.93, 0.82, 25.49], [-4.62, 2.64, 25.72], [-1.48, 6.69, 25.47], [-5.98, 11.66, 26.53], [-4.46, 5.74, 26.53], [-1.46, 5.07, 27.38], [-4.5, 9.21, 27.64], [-2.88, 11.07, 27.55], [-2.89, 2.52, 28.42], [-1.65, 8.03, 28.3], [-4.45, 6.85, 29.59], [-5.89, 8.87, 6.67], [-10.63, 6.18, 7.52], [-6.06, 0.09, 7.65], [-0.03, 3.26, 8.23], [-7.53, 5.22, 8.36], [-10.27, 9.26, 8.46], [-8.97, 2.77, 9.54], [-7.41, 8.39, 9.36], [-10.41, 7.59, 10.38], [-7.66, 0.03, 10.22], [-11.93, 1.85, 10.37], [-6.14, 4.96, 11.26], [-10.63, 10.7, 11.33], [-6.09, 7.98, 12.17], [-9.08, 4.15, 12.32], [-7.63, 1.41, 13.17], [-9.13, 7.19, 13.22], [-8.96, 10.29, 14.09], [-10.58, 0.53, 14.14], [-7.47, 4.54, 14.15], [-11.96, 9.51, 15.1], [-10.46, 3.69, 15.1], [-7.47, 2.84, 16.06], [-10.58, 6.85, 16.07], [-8.96, 8.72, 16.11], [-9.13, 0.19, 16.99], [-7.63, 5.97, 17.04], [-9.08, 3.23, 17.89], [-6.09, 11.03, 18.03], [-10.62, 8.29, 18.89], [-6.13, 2.43, 18.94], [-11.95, 5.54, 19.81], [-7.59, 7.41, 19.86], [-10.46, 11.42, 19.87], [-8.97, 4.75, 20.82], [-7.47, 10.57, 20.82], [-10.46, 9.72, 21.78], [-7.59, 2.1, 21.79], [-11.95, 3.97, 21.83], [-6.13, 7.07, 22.71], [-10.62, 1.22, 22.76], [-6.09, 10.11, 23.61], [-9.08, 6.23, 23.75], [-7.62, 3.49, 24.63], [-9.1, 9.25, 24.63], [-8.93, 0.71, 25.49], [-10.65, 2.52, 25.62], [-7.43, 6.53, 25.55], [-11.9, 11.45, 26.49], [-10.48, 5.75, 26.56], [-7.38, 4.83, 27.6], [-10.47, 8.87, 27.46], [-8.99, 10.84, 27.61], [-9.25, 2.39, 28.3], [-7.43, 8.04, 28.26], [-10.49, 4.91, 29.59], [-6.47, 1.15, 43.72], [-8.47, 3.09, 42.6], [-6.47, 1.16, 41.43], [-6.47, 3.09, 40.14], [-8.47, 1.16, 38.96], [-6.48, 3.1, 37.82], [-8.47, 3.1, 36.59], [-6.47, 1.16, 35.46], [-8.48, 3.19, 34.26], [-8.47, 1.19, 33.12], [-6.52, 3.07, 31.89], [-4.48, 4.77, 30.67], [-6.47, 5.03, 43.72], [-8.47, 6.97, 42.6], [-6.47, 5.03, 41.43], [-6.47, 6.97, 40.14], [-8.47, 5.03, 38.96], [-6.48, 6.97, 37.82], [-8.47, 6.97, 36.59], [-6.48, 5.06, 35.41], [-8.5, 6.9, 34.25], [-8.48, 5.06, 32.83], [-6.48, 6.99, 31.85], [-4.5, 9.23, 30.22], [-6.47, 8.91, 43.72], [-8.47, 10.85, 42.6], [-6.47, 8.91, 41.43], [-6.47, 10.85, 40.14], [-8.47, 8.91, 38.96], [-6.48, 10.85, 37.82], [-8.47, 10.85, 36.59], [-6.47, 8.89, 35.43], [-8.47, 10.84, 34.3], [-8.51, 8.87, 33.09], [-6.51, 10.83, 31.96], [-4.53, 1.08, 30.72], [-2.48, 1.15, 43.72], [-4.48, 3.09, 42.6], [-2.48, 1.16, 41.43], [-2.48, 3.09, 40.14], [-4.48, 1.16, 38.96], [-2.49, 3.1, 37.82], [-4.48, 3.1, 36.59], [-2.5, 1.17, 35.43], [-4.52, 3.11, 34.26], [-4.5, 1.14, 33.01], [-2.49, 3.07, 32.05], [-0.77, 5.04, 30.5], [-2.48, 5.03, 43.72], [-4.48, 6.97, 42.6], [-2.48, 5.03, 41.43], [-2.48, 6.97, 40.14], [-4.48, 5.03, 38.96], [-2.49, 6.97, 37.82], [-4.48, 6.97, 36.59], [-2.49, 5.05, 35.41], [-4.49, 7.02, 34.22], [-4.51, 5.06, 32.99], [-2.5, 7.01, 31.91], [-0.41, 9.02, 30.82], [-2.48, 8.91, 43.72], [-4.48, 10.85, 42.6], [-2.48, 8.91, 41.43], [-2.48, 10.85, 40.14], [-4.48, 8.91, 38.96], [-2.49, 10.85, 37.82], [-4.48, 10.85, 36.59], [-2.5, 8.9, 35.44], [-4.48, 10.79, 34.23], [-4.49, 8.9, 32.82], [-2.46, 10.85, 31.88], [-0.5, 1.21, 30.67], [-10.46, 1.15, 43.72], [-0.49, 3.09, 42.6], [-10.46, 1.16, 41.43], [-10.46, 3.09, 40.14], [-0.49, 1.16, 38.96], [-10.47, 3.1, 37.82], [-0.49, 3.1, 36.59], [-10.47, 1.17, 35.46], [-0.48, 3.13, 34.26], [-0.5, 1.17, 32.98], [-10.48, 3.08, 31.92], [-8.02, 5.15, 29.99], [-10.46, 5.03, 43.72], [-0.49, 6.97, 42.6], [-10.46, 5.03, 41.43], [-10.46, 6.97, 40.14], [-0.49, 5.03, 38.96], [-10.47, 6.97, 37.82], [-0.49, 6.97, 36.59], [-10.47, 5.03, 35.43], [-0.46, 6.94, 34.27], [-0.49, 5.06, 32.91], [-10.47, 6.98, 31.69], [-8.55, 9.02, 30.84], [-10.46, 8.91, 43.72], [-0.49, 10.85, 42.6], [-10.46, 8.91, 41.43], [-10.46, 10.85, 40.14], [-0.49, 8.91, 38.96], [-10.47, 10.85, 37.82], [-0.49, 10.85, 36.59], [-10.47, 8.91, 35.45], [-0.51, 10.87, 34.27], [-0.48, 8.9, 33.08], [-10.47, 10.9, 31.98], [-8.45, 1.09, 30.87]], "largest_force_eV_per_A": 0.056}, "notes_on_the_results": {"warnings": ["Sr₃As₄'s bare levels, and so the dipole, are those of its partly filled plane, and may be far from a real surface's. So may the line-up, where the crystals hardly bond.", "The joined cell has rearranged, moving an atom of As in Sr₃As₄ by 2.0 Å, and another search could end elsewhere.", "The crystals have begun to react or mix, and the values include that. These atoms have lost at least half of their shortest bonds to their own crystal, and are bonded to the other: 2 As of Sr₃As₄ (from As to Si)."]}, "run_times": ["structure search with the learned potential PET-MAD and D3 (220 atoms): 340 s on 16 vCPUs (AMD EPYC).", "r²SCAN+rVV10 potentials and edges of a bulk crystal in our DFT code (14 atoms): 22 s on 16 vCPUs (AMD EPYC).", "HSE06 band edges of a bulk crystal in our DFT code (14 atoms): 25 s on 16 vCPUs (AMD EPYC).", "r²SCAN+rVV10 relaxation of a slab in our DFT code, 3 runs (108 to 220 atoms): 79 to 1,114 s each on 16 vCPUs (AMD EPYC).", "r²SCAN+rVV10 single point of a slab in our DFT code (220 atoms): 422 s on 60 vCPUs (AMD EPYC).", "r²SCAN+rVV10 single point of a slab in our DFT code, 2 runs (108 to 112 atoms): 121 to 261 s each on 16 vCPUs (AMD EPYC)."]}